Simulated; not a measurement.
{"series": "Thermal ALD on θ-CuAl₂(001) from Cu(hfac)(vtms)", "what_changes": "the co-reactant", "about": "These values are gathered from the members' own records, and the series may have further members that aren't given here. A pair of members is compared in the methods that have both. The methods disagree on it if two put it in opposite orders, each by more than any stated margin, and it's otherwise too close to tell if one is within that margin. Signs are counted likewise. A percentage is null where the mean size is within the margin. Agreement between methods doesn't show that they're right.", "quantities": [{"quantity": "the width of the film's window of self-limited growth up to 400 °C, in K (25 for each temperature in it)", "methods_and_checks": ["Our own mean-field simulations of thermal ALD on one face of the film, every 25 °C from 50 to 650 °C, with rate constants from plane-wave DFT: rev-vdW-DF2's structures and vibrations, and each functional's single points. Doses are 10 Pa of the precursor for 2 s and 100 Pa of each co-reactant for 10 s. optB88-vdW is close kin to rev-vdW-DF2, and RPBE has no dispersion, which can give a molecule a false barrier to landing. The model has only the film's own surface and buries free carbon only where a quantity says so, so it can miss the decomposition that ends a real window. It assumes that by-products never return, so that an uphill cycle can run, that a dose of Si or B limits itself, and that just one layer of a compound film can react in a cycle, and mixes freely. It also assumes that H and a co-reactant's own species don't crowd the precursor's, though in DFT's layers they do. Many windows rest on that, so a note gives rev-vdW-DF2's value with shared crowding where it differs. Each cycle has its own list of steps, whose choice can change a carbon-bearing precursor's growth hundreds of times, and decide whether there is any. A full layer can jam, since a step's products need their whole size in it, which can give a false lack of growth. Growth can be very sensitive to those sizes: making one residue 7% smaller cut one cycle's a hundredfold, and giving fragments that differ only in H their own sizes, in place of one, moved some onsets by over 200 K, in several functionals alike. Growth counts as the film's where it's near its composition, the precursor doesn't go on depositing with its residues, and no one foreign solid stays favoured, with over one atom a nm² of its foreign elements on the face, through all the doses (in unlimited growth, the precursor's) of the last cycle, or of most of the last ones where they swing. One usually is after some dose, so a real film may be impure. Growth doesn't count as self-limited where a longer dose of the precursor, or of a co-reactant with Al or Zn, was found to raise the deposit steeply, to several layers. All four functionals put every checked deposition from a halide, a carbonyl or RuO4 too far uphill, by about half of its enthalpy's mean size, so a lack of growth, or etching, may be false even where they agree. This model missed our pass mark against published processes (70% of each outcome right, and temperatures within 50 K, better than guessing their median and 75% in order). So did an earlier version, whose cases guided its changes. It ran at its own doses, on flat faces, and is fitted to no case, but wasn't built blind to any. Growth counted, self-limited or not, at any temperature that the paper tried, unless one foreign solid stayed favoured. The figures are rev-vdW-DF2's. Its new cases are too few for a pass. Of 6 processes that grew the metal, it grew it in 3, but all of those are just old cases with one more dose. In 6 that grew an oxide or a nitride, it grew no metal, but nothing else either. For 7 precursors, its temperatures of decomposition were a mean 219 K from the published ones (42% of the absolute temperature; +162 K with its sign), or 120 K (23%; +40 K) if their carbon can become graphite, against 85 K for guessing their median. Many of the published ones are only upper bounds, and one is disputed. On the old cases, which are no test of the changes, it grew the metal in 19 of the 24 that did (RPBE in 4, and rev-vdW-DF2 in 2 if every adsorbate crowds every other), and wrongly in 3 of the 11 that didn't. It was off by 78 K (16%; +58 K) in 18 lowest reported temperatures of growth, against 47 K for guessing, and by 267 K (50%; +255 K) in 8 of decomposition, or 126 K (24%; +37 K) with graphite, against 86 K. Temperatures outside 50 to 650 °C count as those ends, and without graphite 9 of the 15 precursors didn't decompose below 650 °C. Most of the processes that grew the metal burn the ligands of Ru, Rh or Ir, and none confirms the model's growth from a chloride, or of a silicide or an aluminide. The model also missed our pass mark on published processes for Co, Cu, Ni, Pt, W and four nitrides, with no silicide or aluminide among them. They were listed beforehand, but the model was then changed after runs on closely related cycles, and a few weren't calculated. In rev-vdW-DF2 it grew the metal in 13 of 15 that did (7 if every adsorbate crowds every other, and 4 in RPBE), though two of those were only a Cu precursor's own decomposition. The count stayed at 13 until more of nitrogen's steps were added, which made it 14, but that came after these results had been seen, so the gain is no test. It grew the metal in just 2 of 12 more that had been set aside as poorer tests. It grew a conducting nitride in 2 of 10 that did, and only from 450 °C. Of 28 that gave an oxide, another nitride or nothing, it wrongly grew the conductor in 11 (4 with that crowding), and nothing in 14. With O₂ or O₃ as the only co-reactant, all 12 processes of Co, Cu, Ni and W really gave oxides, but it gave the metal in 7. It was off by a mean 122 K (23% of the absolute temperature; +89 K with its sign) in 11 lowest reported temperatures of growth, most of all on the nitrides, against 79 K for guessing their median. In 11 temperatures of decomposition, many only bounds and none on Cu or Ni, it was off by 264 K (51%; +264 K), or 135 K (26%; +84 K) with graphite, against 66 K. Those figures count as 650 °C the 2 that didn't grow below that, and the 7 that didn't decompose (1 with graphite)."], "members": [{"member": "Al(C2H5)3", "note": "The precursor's carbon has no sink in the model's main runs, so any that stays shuts the face, and limits the growth by assumption. A lack of deposition by the precursor alone, or a window's upper end, is therefore no sign that it's stable. In the other limit, if its carbon can also become graphite with no barrier, which may be too easy, the precursor alone still stops up to 650 °C in rev-vdW-DF2. Other residues, or fragments that don't reach bare C, can still shut the face, so that is no sign of stability either. Near or below the simulated amounts of F*, DFT's layers rebuild the face or react, so their saturation is unsure, and a real face may go on reacting.", "rev-vdW-DF2": 0.0, "r²SCAN+rVV10": 0.0, "optB88-vdW": 0.0, "RPBE": 0.0}, {"member": "Al(CH3)2Cl and then H2", "note": "The precursor's carbon has no sink in the model's main runs, so any that stays shuts the face, and limits the growth by assumption. A lack of deposition by the precursor alone, or a window's upper end, is therefore no sign that it's stable. In the other limit, if its carbon can also become graphite with no barrier, which may be too easy, the precursor alone still stops up to 650 °C in rev-vdW-DF2. Other residues, or fragments that don't reach bare C, can still shut the face, so that is no sign of stability either. Near or below the simulated amounts of F*, DFT's layers rebuild the face or react, so their saturation is unsure, and a real face may go on reacting.", "rev-vdW-DF2": 0.0, "r²SCAN+rVV10": 0.0, "optB88-vdW": 0.0, "RPBE": 0.0}, {"member": "Al(CH3)3", "note": "The precursor's carbon has no sink in the model's main runs, so any that stays shuts the face, and limits the growth by assumption. A lack of deposition by the precursor alone, or a window's upper end, is therefore no sign that it's stable. In the other limit, if its carbon can also become graphite with no barrier, which may be too easy, the precursor alone still stops up to 650 °C in rev-vdW-DF2. Other residues, or fragments that don't reach bare C, can still shut the face, so that is no sign of stability either. Near or below the simulated amounts of F*, DFT's layers rebuild the face or react, so their saturation is unsure, and a real face may go on reacting.", "rev-vdW-DF2": 0.0, "r²SCAN+rVV10": 0.0, "optB88-vdW": 0.0, "RPBE": 0.0}, {"member": "Al(CH3)3 and then H2", "note": "The precursor's carbon has no sink in the model's main runs, so any that stays shuts the face, and limits the growth by assumption. A lack of deposition by the precursor alone, or a window's upper end, is therefore no sign that it's stable. In the other limit, if its carbon can also become graphite with no barrier, which may be too easy, the precursor alone still stops up to 650 °C in rev-vdW-DF2. Other residues, or fragments that don't reach bare C, can still shut the face, so that is no sign of stability either. Near or below the simulated amounts of F*, DFT's layers rebuild the face or react, so their saturation is unsure, and a real face may go on reacting.", "rev-vdW-DF2": 0.0, "r²SCAN+rVV10": 0.0, "optB88-vdW": 0.0, "RPBE": 0.0}, {"member": "Al(CH3CH(CH2)CH3)3", "note": "The precursor's carbon has no sink in the model's main runs, so any that stays shuts the face, and limits the growth by assumption. A lack of deposition by the precursor alone, or a window's upper end, is therefore no sign that it's stable. In the other limit, if its carbon can also become graphite with no barrier, which may be too easy, the precursor alone still stops up to 650 °C in rev-vdW-DF2. Other residues, or fragments that don't reach bare C, can still shut the face, so that is no sign of stability either. Near or below the simulated amounts of F*, DFT's layers rebuild the face or react, so their saturation is unsure, and a real face may go on reacting.", "rev-vdW-DF2": 0.0, "r²SCAN+rVV10": 0.0, "optB88-vdW": 0.0, "RPBE": 0.0}, {"member": "Al(N(CH3)2)3 and then H2", "note": "The precursor's carbon has no sink in the model's main runs, so any that stays shuts the face, and limits the growth by assumption. A lack of deposition by the precursor alone, or a window's upper end, is therefore no sign that it's stable. In the other limit, if its carbon can also become graphite with no barrier, which may be too easy, the precursor alone still stops up to 650 °C in rev-vdW-DF2. Other residues, or fragments that don't reach bare C, can still shut the face, so that is no sign of stability either. Near or below the simulated amounts of F*, DFT's layers rebuild the face or react, so their saturation is unsure, and a real face may go on reacting.", "rev-vdW-DF2": 0.0, "r²SCAN+rVV10": 0.0, "optB88-vdW": 0.0, "RPBE": 0.0}, {"member": "AlCl3 and then H2", "note": "The precursor's carbon has no sink in the model's main runs, so any that stays shuts the face, and limits the growth by assumption. A lack of deposition by the precursor alone, or a window's upper end, is therefore no sign that it's stable. In the other limit, if its carbon can also become graphite with no barrier, which may be too easy, the precursor alone still stops up to 650 °C in rev-vdW-DF2. Other residues, or fragments that don't reach bare C, can still shut the face, so that is no sign of stability either. Near or below the simulated amounts of Cu* and F*, DFT's layers rebuild the face or react, so their saturation is unsure, and a real face may go on reacting.", "rev-vdW-DF2": 0.0, "r²SCAN+rVV10": 0.0, "optB88-vdW": 0.0, "RPBE": 0.0}, {"member": "AlH(CH3)2", "note": "The precursor's carbon has no sink in the model's main runs, so any that stays shuts the face, and limits the growth by assumption. A lack of deposition by the precursor alone, or a window's upper end, is therefore no sign that it's stable. In the other limit, if its carbon can also become graphite with no barrier, which may be too easy, the precursor alone still stops up to 650 °C in rev-vdW-DF2. Other residues, or fragments that don't reach bare C, can still shut the face, so that is no sign of stability either. No calculated solid limits how fast AlH3 can leave, so that volatility is assumed. At 150 °C in optB88-vdW the cycles don't settle, but swing, and their mean is given. Such swings need the model's uniform layer, and may not be real. Near or below the simulated amounts of F* and O*, DFT's layers rebuild the face or react, so their saturation is unsure, and a real face may go on reacting.", "rev-vdW-DF2": 0.0, "r²SCAN+rVV10": 0.0, "optB88-vdW": 0.0, "RPBE": 0.0}, {"member": "AlH3(N(CH3)3)", "note": "The precursor's carbon has no sink in the model's main runs, so any that stays shuts the face, and limits the growth by assumption. A lack of deposition by the precursor alone, or a window's upper end, is therefore no sign that it's stable. In the other limit, if its carbon can also become graphite with no barrier, which may be too easy, the precursor alone still stops up to 650 °C in rev-vdW-DF2. Other residues, or fragments that don't reach bare C, can still shut the face, so that is no sign of stability either. No calculated solid limits how fast AlH3 can leave, so that volatility is assumed. Near or below the simulated amounts of F* and O*, DFT's layers rebuild the face or react, so their saturation is unsure, and a real face may go on reacting.", "rev-vdW-DF2": 0.0, "r²SCAN+rVV10": 0.0, "optB88-vdW": 0.0, "RPBE": 0.0}, {"member": "AlI3 and then H2", "note": "The precursor's carbon has no sink in the model's main runs, so any that stays shuts the face, and limits the growth by assumption. A lack of deposition by the precursor alone, or a window's upper end, is therefore no sign that it's stable. In the other limit, if its carbon can also become graphite with no barrier, which may be too easy, the precursor alone still stops up to 650 °C in rev-vdW-DF2. Other residues, or fragments that don't reach bare C, can still shut the face, so that is no sign of stability either. Up to 400 °C the film is etched as CuI in only some functionals (350 to 400 °C in RPBE), so that may be their error. At 350 °C that gas's vapour pressure is about 1e-5 Pa in rev-vdW-DF2, 1e-9 Pa in r²SCAN+rVV10, 1e-6 Pa in optB88-vdW and 1e2 Pa in RPBE. Near or below the simulated amounts of Cu* and F*, DFT's layers rebuild the face or react, so their saturation is unsure, and a real face may go on reacting.", "rev-vdW-DF2": 0.0, "r²SCAN+rVV10": 0.0, "optB88-vdW": 0.0, "RPBE": 0.0}], "agreement": {"margin": 25.0, "all methods but RPBE": {"on_each_member's_sign": {"agree": 0, "disagree": 0, "too_close_to_tell": 10}, "on_each_pair's_order": {"agree": 0, "disagree": 0, "too_close_to_tell": 45}}, "all methods": {"on_each_member's_sign": {"agree": 0, "disagree": 0, "too_close_to_tell": 10}, "on_each_pair's_order": {"agree": 0, "disagree": 0, "too_close_to_tell": 45}}, "r²SCAN+rVV10 against rev-vdW-DF2": {"on_each_member's_sign": {"agree": 0, "disagree": 0, "too_close_to_tell": 10}, "on_each_pair's_order": {"agree": 0, "disagree": 0, "too_close_to_tell": 45}, "mean_difference": 0.0, "mean_absolute_difference_as_percent_of_the_mean_size": null, "mean_absolute_difference_in_changes_between_members_as_percent_of_their_mean_size": null}, "optB88-vdW against rev-vdW-DF2": {"on_each_member's_sign": {"agree": 0, "disagree": 0, "too_close_to_tell": 10}, "on_each_pair's_order": {"agree": 0, "disagree": 0, "too_close_to_tell": 45}, "mean_difference": 0.0, "mean_absolute_difference_as_percent_of_the_mean_size": null, "mean_absolute_difference_in_changes_between_members_as_percent_of_their_mean_size": null}, "RPBE against rev-vdW-DF2": {"on_each_member's_sign": {"agree": 0, "disagree": 0, "too_close_to_tell": 10}, "on_each_pair's_order": {"agree": 0, "disagree": 0, "too_close_to_tell": 45}, "mean_difference": 0.0, "mean_absolute_difference_as_percent_of_the_mean_size": null, "mean_absolute_difference_in_changes_between_members_as_percent_of_their_mean_size": null}}}]}